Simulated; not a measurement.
{"formula": "Ba12Cu5In", "space_group": "Immm", "property": "magnetic ground state among collinear orders", "method": {"name": "r²SCAN", "program": "dft", "known_error": "On metals with no moment on V to Ni or in an f shell in our tests, it told rightly whether a magnet has a net moment or is an antiferromagnet in 4 of 7, gave moments to 7 of 18 that have no magnetic order, and made weak magnets' moments several times too large. Its competing phases and elements may have used any of our builds. Put on one zero, their energies agreed within 0.13 meV per atom in nine of ten, but about one magnetic run in fifty ended in another state."}, "notes": ["The moments are spins alone, and a site's is that within a sphere whose radius is about 0.4 of its atom's shortest bond.", "A label such as Ba2 counts that element's sites, in the structure's order.", "r²SCAN can give a metal moments that are too large, or that the real one lacks, and can choose the wrong order."], "caution": "Some of these results are doubtful; see the notes after them.", "values": {"magnetic_order": "ferromagnetic", "kind_of_order_is_decided_in_this_method": false, "net_moment_μB_per_formula_unit": 0.52, "magnetisation_T": 0.008, "site_moments_μB": {"Ba2": 0.03, "Cu1": 0.06, "Cu2": 0.07}, "spin_polarisation_at_fermi_level_percent": -6, "list_of_orders": [{"order": "parallel spins", "energy_meV_per_magnetic_atom": 0}, {"order": "no moments", "energy_meV_per_magnetic_atom": 64}]}, "structure": {"cell": {"a": 10.882, "b": 11.584, "c": 11.756}, "sites": [["Ba", "8l", 0, 0.1753, 0.2317], ["Ba", "8m", 0.3164, 0, 0.3362], ["Ba", "8n", 0.2831, 0.1741, 0], ["Cu", "2a", 0, 0, 0], ["Cu", "4g", 0, 0.3352, 0], ["Cu", "4j", 0.5, 0, 0.1033], ["In", "2c", 0.5, 0.5, 0]], "relaxed_in": "r²SCAN", "starting_structure": "a guess, made by putting other elements into a known structure and scaling its cell"}, "ground_state": {"method": "r²SCAN", "program": "dft", "energy_above_hull_meV_per_atom": 63}, "notes_on_the_results": {"notes": ["By their coarse meshes of k-points, the list's energies can be several meV off.", "The polarisation is averaged over about 0.1 eV, and is negative since it favours the minority spin.", "The magnetic order is undecided, since no order with opposed spins was tried. The values are for parallel spins.", "This is the lowest state found from two collinear starts. The list's distances and energies, per magnetic atom, are from rougher runs with fewer k-points, on the structure relaxed from parallel spins. With the two compared states relaxed and with the full k-points, the best other state lies 55 meV per magnetic atom higher. The atoms that count as magnetic here are 3/5 of the Cu."]}}